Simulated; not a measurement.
{"material": "amorphous Si₆₁Al₃₄Sc₅ oxynitride with 28% N", "family": "silicate, aluminate and oxynitride glasses", "design": {"Al": 34, "Mg": 0, "Sr": 0, "La": 0, "Y": 0, "Sc": 5, "Ta": 0, "Ti": 0, "nitrogen": 28}, "nominal_atomic_percent": {"Si": 23.61, "Al": 13.16, "Sc": 1.94, "O": 44.13, "N": 17.16}, "method": "One small cell of this glass, which a learned potential quenched from the melt. r²SCAN in the DFT code relaxed the atoms without spin, in a cell whose volume the potential had set, and HSE06 was run on the result. A gap lies between a cell's highest filled and lowest empty levels at Γ, so tail and defect states count. The formation energy is from the elements' crystals and O₂ and N₂ molecules, with no correction. The quench is many orders of magnitude faster than any real melt's, and the glass has no hydrogen or pores, so a deposited film may be denser or lighter. This composition may crystallise, unmix or lose nitrogen when it is really melted.", "check_against_measurements": "None of these values has been checked against measurements.", "atoms_in_the_cell": {"Al": 11, "N": 14, "O": 35, "Sc": 1, "Si": 19}, "shows_crystalline_order": false, "formation_energy_ev_per_atom": -2.405, "r2scan_gap_ev": 2.852, "hse06_gap_ev": 4.031, "relaxation": {"converged": true, "steps": 7, "energy_change_ev": -0.111, "largest_force_left_ev_per_angstrom": 0.038}, "structure_from_the_learned_potential": {"cubic_cell_side_angstrom": 9.983, "positions_angstrom": {"Al": [[6.159, 3.794, 7.222], [5.306, 5.765, 8.631], [2.606, 9.455, 1.262], [4.607, 6.821, 3.17], [1.187, 7.432, 9.448], [7.962, 9.012, 2.212], [7.808, 6.349, 6.739], [3.089, 3.594, 7.587], [7.033, 9.767, 7.225], [5.35, 0.183, 0.3], [3.952, 0.536, 6.225]], "N": [[6.869, 4.045, 2.819], [8.483, 0.572, 6.412], [2.951, 6.224, 2.626], [7.637, 1.588, 3.927], [0.318, 0.711, 4.14], [4.654, 5.169, 4.086], [3.239, 9.28, 7.329], [6.262, 3.348, 5.474], [3.851, 9.28, 9.953], [0.225, 5.74, 2.376], [1.992, 3.751, 3.728], [8.081, 8.84, 4.099], [9.617, 2.853, 2.455], [5.396, 8.217, 4.183]], "O": [[5.859, 6.491, 1.947], [1.296, 8.111, 3.645], [9.701, 4.329, 4.738], [7.075, 6.114, 4.985], [3.068, 3.393, 9.319], [2.729, 0.328, 4.888], [0.003, 6.238, 9.681], [8.457, 7.604, 1.392], [5.055, 1.091, 3.906], [3.666, 9.18, 2.621], [1.512, 7.99, 1.163], [9.019, 1.499, 8.938], [1.649, 4.101, 6.651], [7.172, 8.054, 6.508], [0.9, 8.802, 6.029], [0.778, 8.933, 8.667], [6.828, 5.381, 7.753], [1.047, 1.134, 7.17], [9.442, 5.854, 6.802], [7.435, 2.196, 0.992], [6.748, 0.229, 9.042], [4.552, 4.559, 7.562], [5.792, 0.661, 6.194], [7.894, 5.174, 0.709], [9.315, 3.155, 6.971], [6.742, 2.695, 8.381], [6.195, 9.626, 1.881], [5.396, 4.615, 0.185], [3.479, 2.229, 6.495], [5.199, 7.47, 8.451], [9.049, 0.312, 1.803], [4.943, 1.865, 0.416], [3.834, 3.647, 1.926], [1.657, 0.879, 1.702], [2.728, 6.986, 8.781]], "Sc": [[1.873, 2.318, 5.187]], "Si": [[1.481, 6.964, 2.494], [6.478, 5.094, 1.478], [6.224, 1.76, 4.88], [6.908, 7.856, 4.816], [7.493, 1.764, 9.424], [8.648, 0.397, 4.692], [5.098, 9.578, 3.186], [4.227, 3.281, 0.429], [3.767, 8.257, 8.629], [7.89, 2.646, 2.52], [9.126, 6.194, 1.044], [6.199, 4.622, 4.33], [1.532, 9.484, 7.377], [3.321, 4.627, 3.137], [9.44, 1.59, 7.374], [1.382, 9.388, 4.6], [0.409, 4.205, 3.235], [0.076, 4.461, 6.329], [0.257, 1.204, 2.391]]}}, "structure_relaxed_by_dft": {"cubic_cell_side_angstrom": 9.983, "positions_angstrom": {"Al": [[6.162, 3.798, 7.225], [5.282, 5.781, 8.601], [2.61, 9.461, 1.266], [4.597, 6.801, 3.222], [1.199, 7.411, 9.441], [7.966, 9.018, 2.221], [7.822, 6.337, 6.725], [3.082, 3.603, 7.575], [7.038, 9.757, 7.246], [5.342, 0.19, 0.33], [3.932, 0.535, 6.217]], "N": [[6.856, 4.035, 2.816], [8.467, 0.583, 6.422], [2.948, 6.226, 2.663], [7.651, 1.587, 3.926], [0.32, 0.736, 4.149], [4.641, 5.149, 4.141], [3.231, 9.296, 7.342], [6.284, 3.335, 5.484], [3.869, 9.248, 9.976], [0.23, 5.738, 2.358], [1.996, 3.719, 3.684], [8.07, 8.855, 4.106], [9.609, 2.857, 2.43], [5.4, 8.202, 4.195]], "O": [[5.825, 6.452, 1.974], [1.277, 8.139, 3.621], [9.722, 4.283, 4.722], [7.086, 6.116, 4.982], [3.059, 3.409, 9.305], [2.701, 0.342, 4.9], [9.953, 6.254, 9.659], [8.432, 7.6, 1.411], [5.076, 1.085, 3.939], [3.668, 9.22, 2.637], [1.526, 7.971, 1.154], [9.022, 1.519, 8.939], [1.647, 4.084, 6.62], [7.192, 8.048, 6.522], [0.893, 8.807, 6.03], [0.789, 8.91, 8.656], [6.837, 5.384, 7.753], [1.04, 1.143, 7.186], [9.458, 5.849, 6.775], [7.421, 2.183, 0.995], [6.751, 0.236, 9.055], [4.555, 4.566, 7.531], [5.793, 0.65, 6.219], [7.881, 5.172, 0.712], [9.301, 3.151, 6.941], [6.736, 2.69, 8.379], [6.199, 9.632, 1.908], [5.398, 4.623, 0.146], [3.478, 2.242, 6.466], [5.208, 7.493, 8.409], [9.062, 0.299, 1.805], [4.926, 1.871, 0.414], [3.882, 3.7, 1.921], [1.665, 0.887, 1.702], [2.752, 6.981, 8.785]], "Sc": [[1.862, 2.326, 5.171]], "Si": [[1.484, 6.965, 2.493], [6.456, 5.083, 1.462], [6.253, 1.745, 4.907], [6.917, 7.859, 4.823], [7.498, 1.771, 9.425], [8.664, 0.396, 4.698], [5.098, 9.575, 3.206], [4.219, 3.296, 0.421], [3.771, 8.261, 8.632], [7.887, 2.643, 2.527], [9.111, 6.195, 1.04], [6.187, 4.596, 4.327], [1.528, 9.492, 7.374], [3.325, 4.627, 3.151], [9.444, 1.6, 7.376], [1.369, 9.392, 4.601], [0.423, 4.205, 3.207], [0.077, 4.449, 6.307], [0.264, 1.216, 2.385]]}}, "run_times": ["a learned potential's quench at 7 K/ps in LAMMPS, 4 melts to a run, 4 runs (398 to 403 atoms): 3,264 to 3,961 s each on 4 vCPUs (AMD EPYC, Intel Xeon).", "a learned potential's quench of 6 small cells in LAMMPS (80 atoms): 197 s on 4 vCPUs (AMD EPYC).", "r²SCAN relaxation, 6 runs (80 to 83 atoms): 27 to 79 s each on 16 vCPUs (Intel Xeon).", "r²SCAN single point, 6 runs (80 to 83 atoms): 7 to 20 s each on 16 vCPUs (Intel Xeon).", "HSE06 single point, 6 runs (80 to 83 atoms): 22 to 34 s each on 16 vCPUs (Intel Xeon)."]}